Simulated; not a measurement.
{"material": "amorphous Y₄₄Si₃₄Al₂₂ oxide", "family": "silicate, aluminate and oxynitride glasses", "design": {"Al": 22, "Mg": 0, "Sr": 0, "La": 0, "Y": 44, "Sc": 0, "Ta": 0, "Ti": 0, "nitrogen": 0}, "nominal_atomic_percent": {"Y": 16.48, "Si": 12.73, "Al": 8.24, "O": 62.55}, "method": "One small cell of this glass, which a learned potential quenched from the melt. r²SCAN in the DFT code relaxed the atoms without spin, in a cell whose volume the potential had set, and HSE06 was run on the result. A gap lies between a cell's highest filled and lowest empty levels at Γ, so tail and defect states count. The formation energy is from the elements' crystals and O₂ and N₂ molecules, with no correction. The quench is many orders of magnitude faster than any real melt's, and the glass has no hydrogen or pores, so a deposited film may be denser or lighter. This composition may crystallise or unmix when it is really melted.", "check_against_measurements": "None of these values has been checked against measurements.", "atoms_in_the_cell": {"Al": 7, "O": 50, "Si": 10, "Y": 13}, "shows_crystalline_order": false, "formation_energy_ev_per_atom": -3.362, "r2scan_gap_ev": 4.662, "hse06_gap_ev": 5.719, "relaxation": {"converged": true, "steps": 7, "energy_change_ev": -0.089, "largest_force_left_ev_per_angstrom": 0.037}, "structure_from_the_learned_potential": {"cubic_cell_side_angstrom": 10.183, "positions_angstrom": {"Al": [[1.287, 6.448, 6.212], [7.08, 5.925, 0.075], [3.507, 2.942, 3.846], [9.825, 7.357, 3.607], [5.121, 5.346, 7.749], [8.133, 3.014, 9.681], [4.081, 4.538, 9.864]], "O": [[4.338, 0.389, 9.903], [5.77, 5.083, 9.422], [5.76, 7.939, 0.298], [6.7, 8.901, 6.017], [10.012, 5.781, 2.896], [2.821, 5.824, 5.598], [6.025, 4.216, 6.736], [9.669, 2.411, 5.668], [7.124, 2.729, 0.911], [3.922, 2.97, 0.456], [5.259, 1.642, 7.714], [7.516, 3.763, 4.12], [0.581, 0.467, 4.141], [6.575, 1.941, 5.63], [0.471, 6.924, 0.303], [2.268, 8.717, 0.891], [0.589, 7.515, 5.041], [3.376, 6.009, 0.269], [8.204, 6.538, 6.597], [2.949, 9.348, 5.144], [3.459, 4.673, 3.324], [7.367, 1.118, 3.236], [4.829, 9.563, 2.627], [9.852, 2.555, 2.946], [0.119, 8.602, 2.389], [1.694, 1.237, 0.181], [9.38, 1.83, 0.038], [4.057, 2.91, 5.622], [7.961, 7.371, 9.571], [0.405, 5.027, 6.91], [7.557, 9.346, 1.336], [8.174, 7.78, 4.165], [7.082, 5.994, 1.813], [4.991, 6.811, 4.366], [1.819, 2.84, 4.63], [3.66, 9.521, 7.752], [1.492, 3.695, 1.03], [7.18, 9.874, 8.939], [2.927, 1.769, 2.458], [9.118, 9.077, 6.412], [2.711, 7.132, 3.176], [10.089, 9.594, 0.065], [3.655, 4.414, 8.129], [0.153, 0.691, 7.981], [8.022, 2.769, 7.961], [8.508, 4.787, 9.895], [1.278, 7.549, 7.605], [5.227, 2.499, 3.363], [4.767, 7.014, 7.699], [2.682, 1.725, 7.923]], "Si": [[5.388, 2.717, 6.499], [0.7, 8.406, 0.853], [0.385, 2.088, 4.342], [0.323, 0.873, 9.553], [8.046, 7.989, 5.827], [3.54, 6.104, 4.129], [6.708, 2.349, 4.012], [2.455, 2.426, 1.009], [7.148, 8.735, 10.047], [3.941, 0.831, 8.387]], "Y": [[1.122, 9.5, 6.36], [4.625, 8.387, 6.079], [2.717, 9.513, 3.051], [7.983, 0.65, 7.211], [5.501, 1.221, 1.433], [2.144, 3.457, 6.813], [6.259, 7.883, 2.702], [8.377, 4.134, 6.255], [1.798, 5.669, 1.734], [9.124, 0.558, 2.143], [8.544, 4.319, 2.222], [3.806, 8.071, 9.537], [9.702, 6.471, 8.553]]}}, "structure_relaxed_by_dft": {"cubic_cell_side_angstrom": 10.183, "positions_angstrom": {"Al": [[1.321, 6.462, 6.219], [7.078, 5.915, 0.055], [3.525, 2.946, 3.824], [9.853, 7.338, 3.625], [5.106, 5.344, 7.723], [8.105, 3.011, 9.676], [4.082, 4.538, 9.841]], "O": [[4.336, 0.414, 9.887], [5.76, 5.087, 9.397], [5.74, 7.941, 0.303], [6.725, 8.912, 5.997], [10.011, 5.761, 2.915], [2.837, 5.819, 5.604], [6.025, 4.219, 6.722], [9.747, 2.463, 5.682], [7.101, 2.719, 0.907], [3.895, 2.987, 0.445], [5.229, 1.665, 7.725], [7.546, 3.744, 4.123], [0.568, 0.482, 4.14], [6.563, 1.937, 5.636], [0.461, 6.943, 0.29], [2.282, 8.709, 0.892], [0.62, 7.527, 5.052], [3.35, 5.997, 0.234], [8.208, 6.541, 6.598], [2.937, 9.338, 5.154], [3.465, 4.677, 3.318], [7.359, 1.096, 3.27], [4.835, 9.548, 2.654], [9.812, 2.547, 2.957], [0.141, 8.581, 2.4], [1.69, 1.267, 0.158], [9.371, 1.857, 0.074], [4.048, 2.896, 5.618], [7.93, 7.373, 9.545], [0.411, 5.057, 6.923], [7.538, 9.337, 1.338], [8.199, 7.772, 4.175], [7.073, 5.982, 1.793], [4.995, 6.817, 4.38], [1.834, 2.845, 4.57], [3.664, 9.517, 7.748], [1.47, 3.693, 1.102], [7.168, 9.873, 8.948], [2.957, 1.744, 2.436], [9.14, 9.05, 6.461], [2.716, 7.118, 3.19], [10.09, 9.615, 0.104], [3.648, 4.399, 8.107], [0.102, 0.679, 8.012], [8.045, 2.759, 7.951], [8.502, 4.78, 9.888], [1.309, 7.566, 7.61], [5.246, 2.52, 3.355], [4.758, 7.012, 7.689], [2.642, 1.687, 7.873]], "Si": [[5.381, 2.723, 6.503], [0.71, 8.418, 0.863], [0.392, 2.102, 4.322], [0.298, 0.896, 9.575], [8.065, 7.991, 5.831], [3.554, 6.096, 4.136], [6.714, 2.348, 4.024], [2.446, 2.437, 1.019], [7.125, 8.73, 10.051], [3.918, 0.83, 8.377]], "Y": [[1.154, 9.509, 6.387], [4.644, 8.397, 6.069], [2.723, 9.486, 3.065], [7.974, 0.618, 7.213], [5.469, 1.222, 1.444], [2.13, 3.438, 6.772], [6.259, 7.865, 2.706], [8.411, 4.136, 6.252], [1.813, 5.677, 1.74], [9.127, 0.555, 2.181], [8.536, 4.319, 2.2], [3.798, 8.052, 9.514], [9.711, 6.528, 8.527]]}}, "run_times": ["a learned potential's quench at 7 K/ps in LAMMPS, 4 melts to a run, 4 runs (398 to 403 atoms): 3,659 to 4,357 s each on 4 vCPUs (AMD EPYC).", "a learned potential's quench of 6 small cells in LAMMPS (80 atoms): 212 s on 4 vCPUs (AMD EPYC).", "r²SCAN relaxation, 6 runs (80 to 83 atoms): 38 to 62 s each on 16 vCPUs (Intel Xeon).", "r²SCAN single point, 6 runs (80 to 83 atoms): 9 to 16 s each on 16 vCPUs (Intel Xeon).", "HSE06 single point, 6 runs (80 to 83 atoms): 23 to 42 s each on 16 vCPUs (Intel Xeon)."]}